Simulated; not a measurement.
{"reaction": "Cu(acac)2 + Zn(C2H5)2 → Cu(C2H5)(acac) + Zn(C2H5)(acac)", "what": "Exchange of ligands in the gas: acac on Cu changes places with C2H5 on the Zn of Zn(C2H5)2.", "abbreviations": {"acac": "acetylacetonate, C5H7O2"}, "about": "One reaction of two uncharged molecules in the gas. The first is a precursor for atomic layer or chemical vapour deposition, a fragment of one or the product of its earlier exchanges, and the other a co-reactant, etchant, by-product or radical that it may meet. Such reactions run where doses overlap, and are only analogues of those on a surface. The reaction was listed by rule, so the same pair may react faster in another way, and its molecules may never have been made. Each is taken as a monomer, though some, such as BH3 and many of Al's, dimerise. Formulas show which atoms are joined, and no multiple bonds.", "method": {"program": "PySCF 2.15.1, in Gaussian basis sets with density fitting. Elements beyond Kr have scalar-relativistic core potentials, and lighter ones no relativity.", "search": "The learned potential OrbMol-v2 searched each molecule's shapes, conformers and spins. It sought the path from random guesses with the bonds half made, and by drawing the free molecules together, and followed each saddle down on both sides. Isomers of one complex are taken to interconvert freely.", "structures": "The lowest few forms of each molecule and the lowest path's saddles were relaxed in ωB97X-D3(BJ), in def2-TZVP with def2-SVP on C and H. So were that path's intermediates, and the reactants' complex and the deepest one where the potential binds them by over 34 kJ/mol, in one whole spin. That functional also gave the harmonic vibrations (by finite differences), the dipoles, the Mayer bond orders and the Hirshfeld charges, whose free atoms are spherical, spin-restricted Hartree–Fock ones.", "energies": "Single points on those structures in def2-TZVPD, with no counterpoise correction. ωB97M-V is the main method, and each molecule has the spin that is lowest in it. Open shells are unrestricted, and so is a singlet saddle, pair's complex or molecule with a partly filled d shell, where ωB97X-D3(BJ) finds that lower. Those states were tested for stability only in that functional, from which the others start. The d⁰ molecules of Cr, Ru and Os were tested too, unless a doubt says otherwise, but are taken as open shells only where all four functionals prefer that by 8 kJ/mol or more, since exact exchange favours it. Other singlet molecules are restricted and untested. r²SCAN has no exact exchange, and usually puts barriers too low. Spin–orbit coupling is left out, but for the levels of free O, OH and halogen atoms, which are from separate first-order PBE0 runs in our DFT code.", "thermal_terms": "Ideal gases at 1 bar, of rigid rotors with unscaled harmonic vibrations, each in one conformer. The entropy of modes under about 100 cm⁻¹ is damped by Grimme's formula. All the methods share these terms.", "rates": "Transition-state theory from the free reactants over each saddle, with Eckart's tunnelling. That is in series with their meeting, as hard spheres 5 Å across, and with the products' parting, by detailed balance with such a meeting (or for a single product, with its falling apart at kT/h). They're forward rates, in the limit of high pressure, with any complex in a steady state. An error of 10 kJ/mol changes one eightfold at 300 °C. The shared entropies' error can be tenfold too, and isn't in the spread."}, "known_errors": ["Against measurements on small molecules, ωB97M-V missed three of our five marks. Its reaction enthalpies are off by 7 kJ/mol on average (8%) in 27 cases with no transition metal, which passed, and by 20 (24%) in 14 with one, which missed. Its 16 rates of abstraction are off threefold on average, which passed. Its 12 other rates are off twentyfold, and their changes between like cases by 106%, which missed. The worst are its only two of transition metals: Ti(NMe2)4 with NH3 is ten million times too slow, for no known reason, and Fe(CO)4 with H2, which changes spin, 20,000 times too fast. Its 20 activation energies are off by 7 kJ/mol (42%), which missed. In that order CCSD(T), which lacks that Ti case, is off by 6%, 16%, elevenfold, eightfold and 21%. Four more cases have no calculated rate. Nearly all the rates are of silanes and germanes, and none is of Mo, W, Ru, Rh or Ir, nor of an exchange between centres, a silylation, an addition to an oxo or a transfer of O.", "In 47 random cases with a rate, most of them small, a separate search from other random starts gave one over ten times higher in 1 (2%), by 300,000 times, and over ten times lower in 2.", "DFT refines only the potential's lowest saddle for a stage, unless that fails. "], "molecules": {"Cu(acac)2": {"spin": "doublet", "reacting_bonds": ["Cu–O 1.92 Å, order 0.58; summed over that group's 2 donor atoms, 1.16"], "charges_e": ["Cu +0.65"], "dipole_D": 0.0, "symmetry_number": 4}, "Zn(C2H5)2": {"spin": "singlet", "reacting_bonds": ["Zn–C 1.96 Å, order 0.97"], "charges_e": ["Zn +0.48"], "dipole_D": 0.13, "symmetry_number": 2}, "Cu(C2H5)(acac)": {"spin": "doublet", "reacting_bonds": ["Cu–C 1.92 Å, order 0.99"], "charges_e": ["Cu +0.56"], "dipole_D": 2.12, "symmetry_number": 1}, "Zn(C2H5)(acac)": {"spin": "singlet", "reacting_bonds": ["Zn–O 1.95 Å, order 0.51; summed over that group's 2 donor atoms, 1.01"], "charges_e": ["Zn +0.51"], "dipole_D": 3.21, "symmetry_number": 1}}, "reaction_enthalpy_at_298_K_kJ_mol": {"ωB97M-V": 12.6, "PW6B95-D3(BJ)": 13.4, "PBE0-D3(BJ)": 13.2, "r²SCAN-D4": 10.4, "range": "3.0 kJ/mol, 24% of their mean size", "signs": "agree"}, "of_which_zero_point_kJ_mol": -2.2, "reaction_entropy_at_298_K_J_mol_K": 26.2, "ωB97M-V_reaction_free_energy_at_1_bar_kJ_mol": {"100 °C": 2.9, "200 °C": 0.4, "300 °C": -2.2, "400 °C": -4.8}, "paths": [{"whole_spin": "doublet", "tries": 280, "path": "The lowest found. A lower one may exist.", "stages": [{"saddle_between": "the reactants' complex and the products' complex, by descents on the potential, whose saddle is like this one", "imaginary_mode_cm-1": "63i", "enthalpy_over_the_free_reactants_at_298_K_kJ_mol": {"ωB97M-V": -25.5, "PW6B95-D3(BJ)": -24.1, "PBE0-D3(BJ)": -19.9, "r²SCAN-D4": -26.1, "range": "6.2 kJ/mol, 26% of their mean size", "signs": "agree"}, "of_which_zero_point_kJ_mol": 2.1, "entropy_at_298_K_J_mol_K": -197.9, "parting": ["Cu–O 1.93 Å, order 0.46; summed over that group's 2 donor atoms, 1.01", "Zn–C 2.05 Å, order 0.75"], "forming": ["Cu–C 2.41 Å, order 0.30", "Zn–O 2.25 Å, order 0.12"], "charge_on_the_first_reactants_atoms_e": 0.11, "spin_on_them": 0.95, "structure_Å": "Cu 0.00 0.00 0.00; C 0.28 0.35 4.37; H 1.35 0.14 4.50; H 0.15 1.44 4.44; H -0.28 -0.15 5.17; C -0.13 -0.11 2.99; O 0.38 0.53 2.02; C -1.03 -1.19 2.87; H -1.42 -1.61 3.80; C -1.42 -1.82 1.68; C -2.35 -3.01 1.75; H -2.69 -3.22 2.77; H -1.83 -3.89 1.35; H -3.22 -2.82 1.10; O -1.05 -1.51 0.50; C -3.03 2.54 -1.56; H -3.75 2.35 -0.74; H -3.36 1.94 -2.42; H -3.05 3.60 -1.82; C -1.67 2.06 -1.13; O -1.59 0.85 -0.81; C -0.59 2.98 -1.13; H -0.80 4.02 -1.41; C 0.73 2.64 -0.86; C 1.83 3.67 -0.95; H 2.36 3.70 0.02; H 1.45 4.67 -1.19; H 2.56 3.36 -1.71; O 1.13 1.45 -0.57; Zn 2.44 0.40 0.94; C 3.73 1.60 1.82; H 4.29 2.13 1.03; H 4.49 1.02 2.37; C 3.08 2.62 2.77; H 2.29 3.21 2.28; H 2.59 2.12 3.63; H 3.81 3.34 3.19; C 1.99 -1.35 -0.03; H 2.89 -1.33 -0.69; H 1.20 -1.56 -0.78; C 2.08 -2.53 0.94; H 2.99 -2.47 1.57; H 2.10 -3.51 0.43; H 1.22 -2.55 1.64"}], "lowest_complexes_found": [{"what": "the products' complex", "enthalpy_over_the_free_reactants_at_298_K_kJ_mol": {"ωB97M-V": -68.3, "PW6B95-D3(BJ)": -60.4, "PBE0-D3(BJ)": -57.9, "r²SCAN-D4": -66.0, "range": "10.4 kJ/mol, 16% of their mean size", "signs": "agree"}, "entropy_at_298_K_J_mol_K": -173.9, "parting": ["Cu–O 2.12 Å, order 0.26", "Zn–C 4.72 Å, order 0.00"], "forming": ["Cu–C 1.96 Å, order 0.94", "Zn–O 2.03 Å, order 0.42; summed over that group's 2 donor atoms, 0.72"], "other_bonds_between_the_two": ["O–Zn 2.06 Å, order 0.26"], "charge_on_the_first_reactants_atoms_e": 0.06, "spin_on_them": 0.7}, {"what": "the reactants' complex", "enthalpy_over_the_free_reactants_at_298_K_kJ_mol": {"ωB97M-V": -68.8, "PW6B95-D3(BJ)": -64.5, "PBE0-D3(BJ)": -61.7, "r²SCAN-D4": -66.7, "range": "7.1 kJ/mol, 11% of their mean size", "signs": "agree"}, "entropy_at_298_K_J_mol_K": -191.9, "parting": ["Cu–O 1.92 Å, order 0.49; summed over that group's 2 donor atoms, 1.11", "Zn–C 1.99 Å, order 0.96"], "forming": ["Cu–C 4.19 Å, order 0.00", "Zn–O 2.35 Å, order 0.07"], "charge_on_the_first_reactants_atoms_e": 0.26, "spin_on_them": 1.0}]}], "rates": {"°C": [100, 200, 300, 400], "log10_rate_constant_cm3_per_molecule_and_s": {"ωB97M-V": [-13.2, -13.9, -14.2, -14.5], "PW6B95-D3(BJ)": [-13.4, -14.0, -14.4, -14.6], "PBE0-D3(BJ)": [-14.0, -14.5, -14.7, -14.9], "r²SCAN-D4": [-13.2, -13.8, -14.2, -14.4], "range": [0.8, 0.7, 0.5, 0.5]}, "ωB97M-V_log10_chance_per_collision": [-3.6, -4.3, -4.7, -5.0], "ωB97M-V_limited_at_300_°C_by": "a saddle", "ωB97M-V_tunnelling_factor_at_the_highest_saddle": [1.0, 1.0, 1.0, 1.0]}, "doubts": ["Some of these results are doubtful; see the notes after them."], "notes_on_the_results": {"doubts": ["Its highest saddle lies below the free reactants in electronic energy, where transition-state theory overstates the rate. No barrier was sought on the way into the complex before it."]}, "run_times": ["search over shapes, conformers and spins, with the learned potential OrbMol-v2 (29 atoms): 70 s on 16 vCPUs (Intel Xeon).", "ωB97X-D3(BJ) relaxations and vibrations, and single points in four functionals, in PySCF (29 atoms): 5,651 s on 16 vCPUs (AMD EPYC).", "search over shapes, conformers and spins, with the learned potential OrbMol-v2, 3 runs (15 to 22 atoms): 30 to 74 s each on 4 vCPUs (AMD EPYC).", "ωB97X-D3(BJ) relaxations and vibrations, and single points in four functionals, in PySCF, 3 runs (15 to 22 atoms): 303 to 5,231 s each on 8 vCPUs (AMD EPYC).", "search for a reaction's path, with the learned potential OrbMol-v2 (44 atoms): 5,047 s on 16 vCPUs (AMD EPYC).", "ωB97X-D3(BJ) saddle search and vibrations, and single points in four functionals, in PySCF (44 atoms): 27,107 s on 32 vCPUs (Intel Xeon).", "ωB97X-D3(BJ) relaxation of a complex, its vibrations, and single points in four functionals, in PySCF, 2 runs (44 atoms): 25,096 to 26,238 s each on 32 vCPUs (Intel Xeon).", "search for a reaction's path, with the learned potential OrbMol-v2 (44 atoms): 3,837 s on 32 vCPUs (AMD EPYC)."]}